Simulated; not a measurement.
{"formula": "SrIr2Ga2", "space_group": "Fddd", "property": "plasma frequency and Fermi velocity", "method": {"name": "r²SCAN", "program": "The DFT code and BoltzTraP2 26.3.1", "known_error": "In our tests on 28 metals, its plasma frequencies missed the measured ones by 13% in the median and were mostly too high, most of all in the magnets Fe and FeSn, at 1.7 and 2.6 times the measured."}, "caution": "Some of these results are doubtful; see the notes after them.", "structure": {"origin_choice": 2, "cell": {"a": 5.797, "b": 10.445, "c": 13.5}, "sites": [["Sr", "8a", 0.125, 0.125, 0.125], ["Ir", "16g", 0.125, 0.125, 0.5082], ["Ga", "16f", 0.125, 0.4428, 0.125]], "relaxed_in": "r²SCAN", "starting_structure": "a guess, made by putting other elements into another crystal's structure, and relaxing or resizing it with learned potentials"}, "values": {"plasma_frequency_eV": null, "rms_fermi_velocity_1e5_m_per_s": null, "resistivity_times_mean_free_path_1e-16_ohm_m2": null}, "ground_state": {"method": "r²SCAN", "program": "dft", "energy_above_hull_meV_per_atom": 0, "magnetic_order": "none"}, "notes_on_the_results": {"notes": ["BoltzTraP2 interpolated the bands from 10780 irreducible k-points. The sums over the Fermi surface are at 300 K, without spin–orbit coupling. The plasma frequency is Drude's, unscreened. All electrons are taken to have one mean free path λ, which isn't calculated. Correlations that make electrons heavier are left out. The figures below failed a check, so they are only a guide, and aren't given as values.", "The plasma frequency is 0.65 eV along c, 0.38 along b and 0.23 along a, with a root mean square of 0.45. The root-mean-square velocity is 3.71 × 10⁵ m/s. On their own k-mesh, these sums have 0.012 states per eV and atom at the Fermi level.", "The resistivity times λ is 498 × 10⁻¹⁶ Ω m² along c, 1400 along b and 3300 along a, with a harmonic mean of 991. A product of over 999 isn't given as a value, since it is only rough, and the k-mesh's noise can make it far too low.", "With under 0.02 states per eV and atom at the Fermi level the sums are unsure, since the k-meshes may miss or misjudge such small pockets of carriers. The valence and conduction bands overlap by next to nothing, if at all, so the number of carriers depends strongly on the temperature.", "These figures aren't quite converged: between the two densest k-meshes that were used, the lowest, the middle and the highest plasma frequency differ by 0.01, 0.01 and 0.02 eV, and their root mean square by 3%.", "The remaining notes are on the crystal's structure and ground state.", "The ground state's bands, in r²SCAN, touch or overlap only slightly, and that functional can close a real gap."]}, "run_times": {"this_property": ["r²SCAN single point with band energies, 19 runs (10 atoms, 240 k-points): from 12 s (bands at 95 k-points) to 39 s (bands at 1,540 k-points) on 16 vCPUs (AMD EPYC), summing to 9.1 min.", "BoltzTraP2, band interpolation and Boltzmann transport, 4 runs (10 atoms, 4 bands): from 3 s (95 irreducible k-points) to 12 s (1,323 irreducible k-points) on 4 vCPUs (AMD EPYC), summing to 21 s.", "BoltzTraP2, band interpolation and Boltzmann transport, 2 runs (10 atoms, 4 bands): 43 s (3,900 irreducible k-points) and 8.3 min (10,780 irreducible k-points) on 32 vCPUs.", "Together these used 7.2 vCPU-hours."]}}